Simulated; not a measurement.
{"series": "Thermal ALD from Co2(CO)8 and SiH2I2", "what_changes": "the film or its face", "about": "These values are gathered from the members' own records, and the series may have further members that aren't given here. A pair of members is compared in the methods that have both. The methods disagree on it if two put it in opposite orders, each by more than any stated margin, and it's otherwise too close to tell if one is within that margin. Signs are counted likewise. A percentage is null where the mean size is within the margin. Agreement between methods doesn't show that they're right.", "quantities": [{"quantity": "the lowest temperature at which the film grows, limited or not, in K", "methods_and_checks": ["Our own mean-field simulations of thermal ALD on one face of the film, every 25 °C from 50 to 650 °C, with rate constants from plane-wave DFT: rev-vdW-DF2's structures and vibrations, and each functional's single points. Doses are 10 Pa of the precursor for 2 s and 100 Pa of each co-reactant for 10 s. optB88-vdW is close kin to rev-vdW-DF2, and RPBE has no dispersion, which can give a molecule a false barrier to landing. The model has only the film's own surface and buries free carbon only where a quantity says so, so it can miss the decomposition that ends a real window. It assumes that by-products never return, so that an uphill cycle can run, that a dose of Si or B limits itself, and that just one layer of a compound film can react in a cycle, and mixes freely. It also assumes that H and a co-reactant's own species don't crowd the precursor's, though in DFT's layers they do. Many windows rest on that, so a note gives rev-vdW-DF2's value with shared crowding where it differs. Each cycle has its own list of steps, whose choice can change a carbon-bearing precursor's growth hundreds of times, and decide whether there is any. A full layer can jam, since a step's products need their whole size in it, which can give a false lack of growth. Growth can be very sensitive to those sizes: making one residue 7% smaller cut one cycle's a hundredfold, and giving fragments that differ only in H their own sizes, in place of one, moved some onsets by over 200 K, in several functionals alike. Growth counts as the film's where it's near its composition, the precursor doesn't go on depositing with its residues, and no one foreign solid stays favoured, with over one atom a nm² of its foreign elements on the face, through all the doses (in unlimited growth, the precursor's) of the last cycle, or of most of the last ones where they swing. One usually is after some dose, so a real film may be impure. Growth doesn't count as self-limited where a longer dose of the precursor, or of a co-reactant with Al or Zn, was found to raise the deposit steeply, to several layers. All four functionals put every checked deposition from a halide, a carbonyl or RuO4 too far uphill, by about half of its enthalpy's mean size, so a lack of growth, or etching, may be false even where they agree. This model missed our pass mark against published processes (70% of each outcome right, and temperatures within 50 K, better than guessing their median and 75% in order). So did an earlier version, whose cases guided its changes. It ran at its own doses, on flat faces, and is fitted to no case, but wasn't built blind to any. Growth counted, self-limited or not, at any temperature that the paper tried, unless one foreign solid stayed favoured. The figures are rev-vdW-DF2's. Its new cases are too few for a pass. Of 6 processes that grew the metal, it grew it in 3, but all of those are just old cases with one more dose. In 6 that grew an oxide or a nitride, it grew no metal, but nothing else either. For 7 precursors, its temperatures of decomposition were a mean 219 K from the published ones (42% of the absolute temperature; +162 K with its sign), or 120 K (23%; +40 K) if their carbon can become graphite, against 85 K for guessing their median. Many of the published ones are only upper bounds, and one is disputed. On the old cases, which are no test of the changes, it grew the metal in 19 of the 24 that did (RPBE in 4, and rev-vdW-DF2 in 2 if every adsorbate crowds every other), and wrongly in 3 of the 11 that didn't. It was off by 78 K (16%; +58 K) in 18 lowest reported temperatures of growth, against 47 K for guessing, and by 267 K (50%; +255 K) in 8 of decomposition, or 126 K (24%; +37 K) with graphite, against 86 K. Temperatures outside 50 to 650 °C count as those ends, and without graphite 9 of the 15 precursors didn't decompose below 650 °C. Most of the processes that grew the metal burn the ligands of Ru, Rh or Ir, and none confirms the model's growth from a chloride, or of a silicide or an aluminide. The model also missed our pass mark on published processes for Co, Cu, Ni, Pt, W and four nitrides, with no silicide or aluminide among them. They were listed beforehand, but the model was then changed after runs on closely related cycles, and a few weren't calculated. In rev-vdW-DF2 it grew the metal in 13 of 15 that did (7 if every adsorbate crowds every other, and 4 in RPBE), though two of those were only a Cu precursor's own decomposition. The count stayed at 13 until more of nitrogen's steps were added, which made it 14, but that came after these results had been seen, so the gain is no test. It grew the metal in just 2 of 12 more that had been set aside as poorer tests. It grew a conducting nitride in 2 of 10 that did, and only from 450 °C. Of 28 that gave an oxide, another nitride or nothing, it wrongly grew the conductor in 11 (4 with that crowding), and nothing in 14. With O₂ or O₃ as the only co-reactant, all 12 processes of Co, Cu, Ni and W really gave oxides, but it gave the metal in 7. It was off by a mean 122 K (23% of the absolute temperature; +89 K with its sign) in 11 lowest reported temperatures of growth, most of all on the nitrides, against 79 K for guessing their median. In 11 temperatures of decomposition, many only bounds and none on Cu or Ni, it was off by 264 K (51%; +264 K), or 135 K (26%; +84 K) with graphite, against 66 K. Those figures count as 650 °C the 2 that didn't grow below that, and the 7 that didn't decompose (1 with graphite)."], "members": [{"member": "CoSi(100)", "note": "None up to 923 K in rev-vdW-DF2, r²SCAN+rVV10 and optB88-vdW. The cycles already deposit from 698 K in RPBE (solid C), and only the favouring of that solid keeps this from counting. How much of it would form wasn't calculated. At 650 °C in RPBE the deposit's ratio of Si to Co is over an eighth off 1, so some or all of it is another silicide or the metal, though it counts as CoSi. Any metal from the precursor by itself grows at this compound face's rates, though it would soon cover the face, so such growth may be false. The precursor's carbon has no sink in the model's main runs, so any that stays shuts the face, and limits the growth by assumption. A lack of deposition by the precursor alone, or a window's upper end, is therefore no sign that it's stable. In the other limit, if its carbon can also become graphite with no barrier, which may be too easy, the precursor alone first goes on depositing at 125 °C in rev-vdW-DF2. Only bare C atoms and chains become graphite, so any other fragments can jam the face, and delay that by over 100 K. ", "RPBE": 923.0}, {"member": "CoSi₂(110)", "note": "None up to 923 K in rev-vdW-DF2 and optB88-vdW. With shared crowding, 398 K. The cycles already deposit from 323 K in rev-vdW-DF2 (solid SiO2), 323 K in r²SCAN+rVV10 (solid SiO2) and 323 K in optB88-vdW (solid SiO2), and only the favouring of that solid keeps this from counting. How much of it would form wasn't calculated. Any metal from the precursor by itself grows at this compound face's rates, though it would soon cover the face, so such growth may be false. The precursor's carbon has no sink in the model's main runs, so any that stays shuts the face, and limits the growth by assumption. A lack of deposition by the precursor alone, or a window's upper end, is therefore no sign that it's stable. In the other limit, if its carbon can also become graphite with no barrier, which may be too easy, the precursor alone first goes on depositing at 225 °C in rev-vdW-DF2. Only bare C atoms and chains become graphite, so any other fragments can jam the face, and delay that by over 100 K. Growth counts as self-limited at 425 to 450 °C in RPBE, though it's unlimited at a lower temperature. Only thresholds tell the two apart, so it may still rise in step with the dose. In rev-vdW-DF2 at 75 to 100 °C a dose converts or removes nearly all of the main solid in the one layer within reach, so with a deeper reach it might go on.", "r²SCAN+rVV10": 373.0, "RPBE": 848.0}, {"member": "CoSi₂(111)", "note": "None up to 923 K in rev-vdW-DF2, r²SCAN+rVV10, optB88-vdW and RPBE. The cycles already deposit from 523 K in optB88-vdW (solid SiC), and only the favouring of that solid keeps this from counting. How much of it would form wasn't calculated. Any metal from the precursor by itself grows at this compound face's rates, though it would soon cover the face, so such growth may be false. The precursor's carbon has no sink in the model's main runs, so any that stays shuts the face, and limits the growth by assumption. A lack of deposition by the precursor alone, or a window's upper end, is therefore no sign that it's stable. In the other limit, if its carbon can also become graphite with no barrier, which may be too easy, the precursor alone first goes on depositing at 275 °C in rev-vdW-DF2. Only bare C atoms and chains become graphite, so any other fragments can jam the face, and delay that by over 100 K."}]}, {"quantity": "the lowest temperature at which the precursor by itself goes on depositing its metal, or a carbide, nitride, oxide or phosphide of it, in K", "methods_and_checks": ["Our own mean-field simulations of thermal ALD on one face of the film, every 25 °C from 50 to 650 °C, with rate constants from plane-wave DFT: rev-vdW-DF2's structures and vibrations, and each functional's single points. Doses are 10 Pa of the precursor for 2 s and 100 Pa of each co-reactant for 10 s. optB88-vdW is close kin to rev-vdW-DF2, and RPBE has no dispersion, which can give a molecule a false barrier to landing. The model has only the film's own surface and buries free carbon only where a quantity says so, so it can miss the decomposition that ends a real window. It assumes that by-products never return, so that an uphill cycle can run, that a dose of Si or B limits itself, and that just one layer of a compound film can react in a cycle, and mixes freely. It also assumes that H and a co-reactant's own species don't crowd the precursor's, though in DFT's layers they do. Many windows rest on that, so a note gives rev-vdW-DF2's value with shared crowding where it differs. Each cycle has its own list of steps, whose choice can change a carbon-bearing precursor's growth hundreds of times, and decide whether there is any. A full layer can jam, since a step's products need their whole size in it, which can give a false lack of growth. Growth can be very sensitive to those sizes: making one residue 7% smaller cut one cycle's a hundredfold, and giving fragments that differ only in H their own sizes, in place of one, moved some onsets by over 200 K, in several functionals alike. Growth counts as the film's where it's near its composition, the precursor doesn't go on depositing with its residues, and no one foreign solid stays favoured, with over one atom a nm² of its foreign elements on the face, through all the doses (in unlimited growth, the precursor's) of the last cycle, or of most of the last ones where they swing. One usually is after some dose, so a real film may be impure. Growth doesn't count as self-limited where a longer dose of the precursor, or of a co-reactant with Al or Zn, was found to raise the deposit steeply, to several layers. All four functionals put every checked deposition from a halide, a carbonyl or RuO4 too far uphill, by about half of its enthalpy's mean size, so a lack of growth, or etching, may be false even where they agree. This model missed our pass mark against published processes (70% of each outcome right, and temperatures within 50 K, better than guessing their median and 75% in order). So did an earlier version, whose cases guided its changes. It ran at its own doses, on flat faces, and is fitted to no case, but wasn't built blind to any. Growth counted, self-limited or not, at any temperature that the paper tried, unless one foreign solid stayed favoured. The figures are rev-vdW-DF2's. Its new cases are too few for a pass. Of 6 processes that grew the metal, it grew it in 3, but all of those are just old cases with one more dose. In 6 that grew an oxide or a nitride, it grew no metal, but nothing else either. For 7 precursors, its temperatures of decomposition were a mean 219 K from the published ones (42% of the absolute temperature; +162 K with its sign), or 120 K (23%; +40 K) if their carbon can become graphite, against 85 K for guessing their median. Many of the published ones are only upper bounds, and one is disputed. On the old cases, which are no test of the changes, it grew the metal in 19 of the 24 that did (RPBE in 4, and rev-vdW-DF2 in 2 if every adsorbate crowds every other), and wrongly in 3 of the 11 that didn't. It was off by 78 K (16%; +58 K) in 18 lowest reported temperatures of growth, against 47 K for guessing, and by 267 K (50%; +255 K) in 8 of decomposition, or 126 K (24%; +37 K) with graphite, against 86 K. Temperatures outside 50 to 650 °C count as those ends, and without graphite 9 of the 15 precursors didn't decompose below 650 °C. Most of the processes that grew the metal burn the ligands of Ru, Rh or Ir, and none confirms the model's growth from a chloride, or of a silicide or an aluminide. The model also missed our pass mark on published processes for Co, Cu, Ni, Pt, W and four nitrides, with no silicide or aluminide among them. They were listed beforehand, but the model was then changed after runs on closely related cycles, and a few weren't calculated. In rev-vdW-DF2 it grew the metal in 13 of 15 that did (7 if every adsorbate crowds every other, and 4 in RPBE), though two of those were only a Cu precursor's own decomposition. The count stayed at 13 until more of nitrogen's steps were added, which made it 14, but that came after these results had been seen, so the gain is no test. It grew the metal in just 2 of 12 more that had been set aside as poorer tests. It grew a conducting nitride in 2 of 10 that did, and only from 450 °C. Of 28 that gave an oxide, another nitride or nothing, it wrongly grew the conductor in 11 (4 with that crowding), and nothing in 14. With O₂ or O₃ as the only co-reactant, all 12 processes of Co, Cu, Ni and W really gave oxides, but it gave the metal in 7. It was off by a mean 122 K (23% of the absolute temperature; +89 K with its sign) in 11 lowest reported temperatures of growth, most of all on the nitrides, against 79 K for guessing their median. In 11 temperatures of decomposition, many only bounds and none on Cu or Ni, it was off by 264 K (51%; +264 K), or 135 K (26%; +84 K) with graphite, against 66 K. Those figures count as 650 °C the 2 that didn't grow below that, and the 7 that didn't decompose (1 with graphite)."], "members": [{"member": "CoSi(100)", "note": "Perhaps lower in RPBE. Any metal from the precursor by itself grows at this compound face's rates, though it would soon cover the face, so such growth may be false. The precursor's carbon has no sink in the model's main runs, so any that stays shuts the face, and limits the growth by assumption. A lack of deposition by the precursor alone, or a window's upper end, is therefore no sign that it's stable. In the other limit, if its carbon can also become graphite with no barrier, which may be too easy, the precursor alone first goes on depositing at 125 °C in rev-vdW-DF2. Only bare C atoms and chains become graphite, so any other fragments can jam the face, and delay that by over 100 K.", "rev-vdW-DF2": 398.0, "r²SCAN+rVV10": 398.0, "optB88-vdW": 398.0, "RPBE": 323.0}, {"member": "CoSi₂(110)", "note": "With shared crowding, 473 K. Any metal from the precursor by itself grows at this compound face's rates, though it would soon cover the face, so such growth may be false. The precursor's carbon has no sink in the model's main runs, so any that stays shuts the face, and limits the growth by assumption. A lack of deposition by the precursor alone, or a window's upper end, is therefore no sign that it's stable. In the other limit, if its carbon can also become graphite with no barrier, which may be too easy, the precursor alone first goes on depositing at 225 °C in rev-vdW-DF2. Only bare C atoms and chains become graphite, so any other fragments can jam the face, and delay that by over 100 K.", "rev-vdW-DF2": 498.0, "r²SCAN+rVV10": 448.0, "optB88-vdW": 448.0, "RPBE": 648.0}, {"member": "CoSi₂(111)", "note": "Any metal from the precursor by itself grows at this compound face's rates, though it would soon cover the face, so such growth may be false. The precursor's carbon has no sink in the model's main runs, so any that stays shuts the face, and limits the growth by assumption. A lack of deposition by the precursor alone, or a window's upper end, is therefore no sign that it's stable. In the other limit, if its carbon can also become graphite with no barrier, which may be too easy, the precursor alone first goes on depositing at 275 °C in rev-vdW-DF2. Only bare C atoms and chains become graphite, so any other fragments can jam the face, and delay that by over 100 K.", "rev-vdW-DF2": 548.0, "r²SCAN+rVV10": 473.0, "optB88-vdW": 548.0, "RPBE": 548.0}], "agreement": {"margin": 25.0, "all methods but RPBE": {"on_each_member's_sign": {"agree": 3, "disagree": 0}, "on_each_pair's_order": {"agree": 2, "disagree": 0, "too_close_to_tell": 1}}, "all methods": {"on_each_member's_sign": {"agree": 3, "disagree": 0}, "on_each_pair's_order": {"agree": 2, "disagree": 1}}, "r²SCAN+rVV10 against rev-vdW-DF2": {"on_each_member's_sign": {"agree": 3, "disagree": 0}, "on_each_pair's_order": {"agree": 2, "disagree": 0, "too_close_to_tell": 1}, "mean_difference": -41.7, "mean_absolute_difference_as_percent_of_the_mean_size": 8.7, "mean_absolute_difference_in_changes_between_members_as_percent_of_their_mean_size": 50.0}, "optB88-vdW against rev-vdW-DF2": {"on_each_member's_sign": {"agree": 3, "disagree": 0}, "on_each_pair's_order": {"agree": 3, "disagree": 0}, "mean_difference": -16.7, "mean_absolute_difference_as_percent_of_the_mean_size": 3.5, "mean_absolute_difference_in_changes_between_members_as_percent_of_their_mean_size": 33.3}, "RPBE against rev-vdW-DF2": {"on_each_member's_sign": {"agree": 3, "disagree": 0}, "on_each_pair's_order": {"agree": 2, "disagree": 1}, "mean_difference": 25.0, "mean_absolute_difference_as_percent_of_the_mean_size": 15.6, "mean_absolute_difference_in_changes_between_members_as_percent_of_their_mean_size": 150.0}}}, {"quantity": "the lowest temperature at which the precursor by itself goes on depositing if its carbon can also become graphite with no barrier, in K", "methods_and_checks": ["Our own mean-field simulations of thermal ALD on one face of the film, every 25 °C from 50 to 650 °C, with rate constants from plane-wave DFT: rev-vdW-DF2's structures and vibrations, and each functional's single points. Doses are 10 Pa of the precursor for 2 s and 100 Pa of each co-reactant for 10 s. optB88-vdW is close kin to rev-vdW-DF2, and RPBE has no dispersion, which can give a molecule a false barrier to landing. The model has only the film's own surface and buries free carbon only where a quantity says so, so it can miss the decomposition that ends a real window. It assumes that by-products never return, so that an uphill cycle can run, that a dose of Si or B limits itself, and that just one layer of a compound film can react in a cycle, and mixes freely. It also assumes that H and a co-reactant's own species don't crowd the precursor's, though in DFT's layers they do. Many windows rest on that, so a note gives rev-vdW-DF2's value with shared crowding where it differs. Each cycle has its own list of steps, whose choice can change a carbon-bearing precursor's growth hundreds of times, and decide whether there is any. A full layer can jam, since a step's products need their whole size in it, which can give a false lack of growth. Growth can be very sensitive to those sizes: making one residue 7% smaller cut one cycle's a hundredfold, and giving fragments that differ only in H their own sizes, in place of one, moved some onsets by over 200 K, in several functionals alike. Growth counts as the film's where it's near its composition, the precursor doesn't go on depositing with its residues, and no one foreign solid stays favoured, with over one atom a nm² of its foreign elements on the face, through all the doses (in unlimited growth, the precursor's) of the last cycle, or of most of the last ones where they swing. One usually is after some dose, so a real film may be impure. Growth doesn't count as self-limited where a longer dose of the precursor, or of a co-reactant with Al or Zn, was found to raise the deposit steeply, to several layers. All four functionals put every checked deposition from a halide, a carbonyl or RuO4 too far uphill, by about half of its enthalpy's mean size, so a lack of growth, or etching, may be false even where they agree. This model missed our pass mark against published processes (70% of each outcome right, and temperatures within 50 K, better than guessing their median and 75% in order). So did an earlier version, whose cases guided its changes. It ran at its own doses, on flat faces, and is fitted to no case, but wasn't built blind to any. Growth counted, self-limited or not, at any temperature that the paper tried, unless one foreign solid stayed favoured. The figures are rev-vdW-DF2's. Its new cases are too few for a pass. Of 6 processes that grew the metal, it grew it in 3, but all of those are just old cases with one more dose. In 6 that grew an oxide or a nitride, it grew no metal, but nothing else either. For 7 precursors, its temperatures of decomposition were a mean 219 K from the published ones (42% of the absolute temperature; +162 K with its sign), or 120 K (23%; +40 K) if their carbon can become graphite, against 85 K for guessing their median. Many of the published ones are only upper bounds, and one is disputed. On the old cases, which are no test of the changes, it grew the metal in 19 of the 24 that did (RPBE in 4, and rev-vdW-DF2 in 2 if every adsorbate crowds every other), and wrongly in 3 of the 11 that didn't. It was off by 78 K (16%; +58 K) in 18 lowest reported temperatures of growth, against 47 K for guessing, and by 267 K (50%; +255 K) in 8 of decomposition, or 126 K (24%; +37 K) with graphite, against 86 K. Temperatures outside 50 to 650 °C count as those ends, and without graphite 9 of the 15 precursors didn't decompose below 650 °C. Most of the processes that grew the metal burn the ligands of Ru, Rh or Ir, and none confirms the model's growth from a chloride, or of a silicide or an aluminide. The model also missed our pass mark on published processes for Co, Cu, Ni, Pt, W and four nitrides, with no silicide or aluminide among them. They were listed beforehand, but the model was then changed after runs on closely related cycles, and a few weren't calculated. In rev-vdW-DF2 it grew the metal in 13 of 15 that did (7 if every adsorbate crowds every other, and 4 in RPBE), though two of those were only a Cu precursor's own decomposition. The count stayed at 13 until more of nitrogen's steps were added, which made it 14, but that came after these results had been seen, so the gain is no test. It grew the metal in just 2 of 12 more that had been set aside as poorer tests. It grew a conducting nitride in 2 of 10 that did, and only from 450 °C. Of 28 that gave an oxide, another nitride or nothing, it wrongly grew the conductor in 11 (4 with that crowding), and nothing in 14. With O₂ or O₃ as the only co-reactant, all 12 processes of Co, Cu, Ni and W really gave oxides, but it gave the metal in 7. It was off by a mean 122 K (23% of the absolute temperature; +89 K with its sign) in 11 lowest reported temperatures of growth, most of all on the nitrides, against 79 K for guessing their median. In 11 temperatures of decomposition, many only bounds and none on Cu or Ni, it was off by 264 K (51%; +264 K), or 135 K (26%; +84 K) with graphite, against 66 K. Those figures count as 650 °C the 2 that didn't grow below that, and the 7 that didn't decompose (1 with graphite)."], "members": [{"member": "CoSi(100)", "note": "Perhaps lower in RPBE. Any metal from the precursor by itself grows at this compound face's rates, though it would soon cover the face, so such growth may be false. The precursor's carbon has no sink in the model's main runs, so any that stays shuts the face, and limits the growth by assumption. A lack of deposition by the precursor alone, or a window's upper end, is therefore no sign that it's stable. In the other limit, if its carbon can also become graphite with no barrier, which may be too easy, the precursor alone first goes on depositing at 125 °C in rev-vdW-DF2. Only bare C atoms and chains become graphite, so any other fragments can jam the face, and delay that by over 100 K.", "rev-vdW-DF2": 398.0, "r²SCAN+rVV10": 398.0, "optB88-vdW": 398.0, "RPBE": 323.0}, {"member": "CoSi₂(110)", "note": "With shared crowding, 473 K. Any metal from the precursor by itself grows at this compound face's rates, though it would soon cover the face, so such growth may be false. The precursor's carbon has no sink in the model's main runs, so any that stays shuts the face, and limits the growth by assumption. A lack of deposition by the precursor alone, or a window's upper end, is therefore no sign that it's stable. In the other limit, if its carbon can also become graphite with no barrier, which may be too easy, the precursor alone first goes on depositing at 225 °C in rev-vdW-DF2. Only bare C atoms and chains become graphite, so any other fragments can jam the face, and delay that by over 100 K.", "rev-vdW-DF2": 498.0, "r²SCAN+rVV10": 448.0, "optB88-vdW": 448.0, "RPBE": 648.0}, {"member": "CoSi₂(111)", "note": "Any metal from the precursor by itself grows at this compound face's rates, though it would soon cover the face, so such growth may be false. The precursor's carbon has no sink in the model's main runs, so any that stays shuts the face, and limits the growth by assumption. A lack of deposition by the precursor alone, or a window's upper end, is therefore no sign that it's stable. In the other limit, if its carbon can also become graphite with no barrier, which may be too easy, the precursor alone first goes on depositing at 275 °C in rev-vdW-DF2. Only bare C atoms and chains become graphite, so any other fragments can jam the face, and delay that by over 100 K.", "rev-vdW-DF2": 548.0, "r²SCAN+rVV10": 473.0, "optB88-vdW": 548.0, "RPBE": 548.0}], "agreement": {"margin": 25.0, "all methods but RPBE": {"on_each_member's_sign": {"agree": 3, "disagree": 0}, "on_each_pair's_order": {"agree": 2, "disagree": 0, "too_close_to_tell": 1}}, "all methods": {"on_each_member's_sign": {"agree": 3, "disagree": 0}, "on_each_pair's_order": {"agree": 2, "disagree": 1}}, "r²SCAN+rVV10 against rev-vdW-DF2": {"on_each_member's_sign": {"agree": 3, "disagree": 0}, "on_each_pair's_order": {"agree": 2, "disagree": 0, "too_close_to_tell": 1}, "mean_difference": -41.7, "mean_absolute_difference_as_percent_of_the_mean_size": 8.7, "mean_absolute_difference_in_changes_between_members_as_percent_of_their_mean_size": 50.0}, "optB88-vdW against rev-vdW-DF2": {"on_each_member's_sign": {"agree": 3, "disagree": 0}, "on_each_pair's_order": {"agree": 3, "disagree": 0}, "mean_difference": -16.7, "mean_absolute_difference_as_percent_of_the_mean_size": 3.5, "mean_absolute_difference_in_changes_between_members_as_percent_of_their_mean_size": 33.3}, "RPBE against rev-vdW-DF2": {"on_each_member's_sign": {"agree": 3, "disagree": 0}, "on_each_pair's_order": {"agree": 2, "disagree": 1}, "mean_difference": 25.0, "mean_absolute_difference_as_percent_of_the_mean_size": 15.6, "mean_absolute_difference_in_changes_between_members_as_percent_of_their_mean_size": 150.0}}}, {"quantity": "the width of the film's window of self-limited growth up to 400 °C, in K (25 for each temperature in it)", "methods_and_checks": ["Our own mean-field simulations of thermal ALD on one face of the film, every 25 °C from 50 to 650 °C, with rate constants from plane-wave DFT: rev-vdW-DF2's structures and vibrations, and each functional's single points. Doses are 10 Pa of the precursor for 2 s and 100 Pa of each co-reactant for 10 s. optB88-vdW is close kin to rev-vdW-DF2, and RPBE has no dispersion, which can give a molecule a false barrier to landing. The model has only the film's own surface and buries free carbon only where a quantity says so, so it can miss the decomposition that ends a real window. It assumes that by-products never return, so that an uphill cycle can run, that a dose of Si or B limits itself, and that just one layer of a compound film can react in a cycle, and mixes freely. It also assumes that H and a co-reactant's own species don't crowd the precursor's, though in DFT's layers they do. Many windows rest on that, so a note gives rev-vdW-DF2's value with shared crowding where it differs. Each cycle has its own list of steps, whose choice can change a carbon-bearing precursor's growth hundreds of times, and decide whether there is any. A full layer can jam, since a step's products need their whole size in it, which can give a false lack of growth. Growth can be very sensitive to those sizes: making one residue 7% smaller cut one cycle's a hundredfold, and giving fragments that differ only in H their own sizes, in place of one, moved some onsets by over 200 K, in several functionals alike. Growth counts as the film's where it's near its composition, the precursor doesn't go on depositing with its residues, and no one foreign solid stays favoured, with over one atom a nm² of its foreign elements on the face, through all the doses (in unlimited growth, the precursor's) of the last cycle, or of most of the last ones where they swing. One usually is after some dose, so a real film may be impure. Growth doesn't count as self-limited where a longer dose of the precursor, or of a co-reactant with Al or Zn, was found to raise the deposit steeply, to several layers. All four functionals put every checked deposition from a halide, a carbonyl or RuO4 too far uphill, by about half of its enthalpy's mean size, so a lack of growth, or etching, may be false even where they agree. This model missed our pass mark against published processes (70% of each outcome right, and temperatures within 50 K, better than guessing their median and 75% in order). So did an earlier version, whose cases guided its changes. It ran at its own doses, on flat faces, and is fitted to no case, but wasn't built blind to any. Growth counted, self-limited or not, at any temperature that the paper tried, unless one foreign solid stayed favoured. The figures are rev-vdW-DF2's. Its new cases are too few for a pass. Of 6 processes that grew the metal, it grew it in 3, but all of those are just old cases with one more dose. In 6 that grew an oxide or a nitride, it grew no metal, but nothing else either. For 7 precursors, its temperatures of decomposition were a mean 219 K from the published ones (42% of the absolute temperature; +162 K with its sign), or 120 K (23%; +40 K) if their carbon can become graphite, against 85 K for guessing their median. Many of the published ones are only upper bounds, and one is disputed. On the old cases, which are no test of the changes, it grew the metal in 19 of the 24 that did (RPBE in 4, and rev-vdW-DF2 in 2 if every adsorbate crowds every other), and wrongly in 3 of the 11 that didn't. It was off by 78 K (16%; +58 K) in 18 lowest reported temperatures of growth, against 47 K for guessing, and by 267 K (50%; +255 K) in 8 of decomposition, or 126 K (24%; +37 K) with graphite, against 86 K. Temperatures outside 50 to 650 °C count as those ends, and without graphite 9 of the 15 precursors didn't decompose below 650 °C. Most of the processes that grew the metal burn the ligands of Ru, Rh or Ir, and none confirms the model's growth from a chloride, or of a silicide or an aluminide. The model also missed our pass mark on published processes for Co, Cu, Ni, Pt, W and four nitrides, with no silicide or aluminide among them. They were listed beforehand, but the model was then changed after runs on closely related cycles, and a few weren't calculated. In rev-vdW-DF2 it grew the metal in 13 of 15 that did (7 if every adsorbate crowds every other, and 4 in RPBE), though two of those were only a Cu precursor's own decomposition. The count stayed at 13 until more of nitrogen's steps were added, which made it 14, but that came after these results had been seen, so the gain is no test. It grew the metal in just 2 of 12 more that had been set aside as poorer tests. It grew a conducting nitride in 2 of 10 that did, and only from 450 °C. Of 28 that gave an oxide, another nitride or nothing, it wrongly grew the conductor in 11 (4 with that crowding), and nothing in 14. With O₂ or O₃ as the only co-reactant, all 12 processes of Co, Cu, Ni and W really gave oxides, but it gave the metal in 7. It was off by a mean 122 K (23% of the absolute temperature; +89 K with its sign) in 11 lowest reported temperatures of growth, most of all on the nitrides, against 79 K for guessing their median. In 11 temperatures of decomposition, many only bounds and none on Cu or Ni, it was off by 264 K (51%; +264 K), or 135 K (26%; +84 K) with graphite, against 66 K. Those figures count as 650 °C the 2 that didn't grow below that, and the 7 that didn't decompose (1 with graphite)."], "members": [{"member": "CoSi(100)", "note": "At 650 °C in RPBE the deposit's ratio of Si to Co is over an eighth off 1, so some or all of it is another silicide or the metal, though it counts as CoSi. Any metal from the precursor by itself grows at this compound face's rates, though it would soon cover the face, so such growth may be false. The precursor's carbon has no sink in the model's main runs, so any that stays shuts the face, and limits the growth by assumption. A lack of deposition by the precursor alone, or a window's upper end, is therefore no sign that it's stable. In the other limit, if its carbon can also become graphite with no barrier, which may be too easy, the precursor alone first goes on depositing at 125 °C in rev-vdW-DF2. Only bare C atoms and chains become graphite, so any other fragments can jam the face, and delay that by over 100 K. ", "rev-vdW-DF2": 0.0, "r²SCAN+rVV10": 0.0, "optB88-vdW": 0.0, "RPBE": 0.0}, {"member": "CoSi₂(110)", "note": "With shared crowding, 75 K. Any metal from the precursor by itself grows at this compound face's rates, though it would soon cover the face, so such growth may be false. The precursor's carbon has no sink in the model's main runs, so any that stays shuts the face, and limits the growth by assumption. A lack of deposition by the precursor alone, or a window's upper end, is therefore no sign that it's stable. In the other limit, if its carbon can also become graphite with no barrier, which may be too easy, the precursor alone first goes on depositing at 225 °C in rev-vdW-DF2. Only bare C atoms and chains become graphite, so any other fragments can jam the face, and delay that by over 100 K. Growth counts as self-limited at 425 to 450 °C in RPBE, though it's unlimited at a lower temperature. Only thresholds tell the two apart, so it may still rise in step with the dose. In rev-vdW-DF2 at 75 to 100 °C a dose converts or removes nearly all of the main solid in the one layer within reach, so with a deeper reach it might go on.", "rev-vdW-DF2": 0.0, "r²SCAN+rVV10": 25.0, "optB88-vdW": 0.0, "RPBE": 0.0}, {"member": "CoSi₂(111)", "note": "Any metal from the precursor by itself grows at this compound face's rates, though it would soon cover the face, so such growth may be false. The precursor's carbon has no sink in the model's main runs, so any that stays shuts the face, and limits the growth by assumption. A lack of deposition by the precursor alone, or a window's upper end, is therefore no sign that it's stable. In the other limit, if its carbon can also become graphite with no barrier, which may be too easy, the precursor alone first goes on depositing at 275 °C in rev-vdW-DF2. Only bare C atoms and chains become graphite, so any other fragments can jam the face, and delay that by over 100 K.", "rev-vdW-DF2": 0.0, "r²SCAN+rVV10": 0.0, "optB88-vdW": 0.0, "RPBE": 0.0}], "agreement": {"margin": 25.0, "all methods but RPBE": {"on_each_member's_sign": {"agree": 0, "disagree": 0, "too_close_to_tell": 3}, "on_each_pair's_order": {"agree": 0, "disagree": 0, "too_close_to_tell": 3}}, "all methods": {"on_each_member's_sign": {"agree": 0, "disagree": 0, "too_close_to_tell": 3}, "on_each_pair's_order": {"agree": 0, "disagree": 0, "too_close_to_tell": 3}}, "r²SCAN+rVV10 against rev-vdW-DF2": {"on_each_member's_sign": {"agree": 0, "disagree": 0, "too_close_to_tell": 3}, "on_each_pair's_order": {"agree": 0, "disagree": 0, "too_close_to_tell": 3}, "mean_difference": 8.33, "mean_absolute_difference_as_percent_of_the_mean_size": null, "mean_absolute_difference_in_changes_between_members_as_percent_of_their_mean_size": null}, "optB88-vdW against rev-vdW-DF2": {"on_each_member's_sign": {"agree": 0, "disagree": 0, "too_close_to_tell": 3}, "on_each_pair's_order": {"agree": 0, "disagree": 0, "too_close_to_tell": 3}, "mean_difference": 0.0, "mean_absolute_difference_as_percent_of_the_mean_size": null, "mean_absolute_difference_in_changes_between_members_as_percent_of_their_mean_size": null}, "RPBE against rev-vdW-DF2": {"on_each_member's_sign": {"agree": 0, "disagree": 0, "too_close_to_tell": 3}, "on_each_pair's_order": {"agree": 0, "disagree": 0, "too_close_to_tell": 3}, "mean_difference": 0.0, "mean_absolute_difference_as_percent_of_the_mean_size": null, "mean_absolute_difference_in_changes_between_members_as_percent_of_their_mean_size": null}}}]}